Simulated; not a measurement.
{"formula": "AgIrCl6", "space_group": "C2", "property": "orbital make-up of the electronic states", "method": {"name": "r²SCAN+rVV10, with Löwdin's projections of the states", "program": "our DFT code", "known_error": "In our tests on 61 crystals, our DFT code and VASP agreed within 0.05 eV on a centre and 1 point on a share nine times in ten, but another choice of orbitals often changes a share by 10 to 60% of itself, and typically moves a centre by 0.1 eV, or by 0.3 for an early metal's d and 0.7 for a metal's p."}, "notes": ["Our DFT code projects the states on free atoms' orbitals, made orthogonal by Löwdin's method, and our own script averages over energy, so counts and shares are approximate.", "A shell's centre is the mean energy of the middle 80% of its filled states, over all its element's atoms, and its marks are the means around their 10% and 90% points. Its count includes its share of the bonds, so a formally empty shell has one too.", "Energies are from the valence-band top, and states are counted down to −12 eV, or −17 for Cl 3p. A shell may have gaps between its marks, so its centre is a mean and needn't be a level. Weight in a distant band can pull a mark far out, and the centre too.", "The shares of the highest filled and the lowest empty state are means over any states that are degenerate with them. Those within 0.3 eV can differ, since a flatter band nearby can outweigh that state.", "The rest of the states lies in shells that aren't named, such as most elements' outer s, or in no orbital, as between the atoms. Most metals' empty p shells aren't projected on, so their neighbours' counts and shares take in part of that weight.", "These states are calculated without spin–orbit coupling, which would split Ir 5d, and could mix or swap the make-up of the band edges.", "The remaining notes are on the crystal's structure and ground state.", "Without a U, the gap in r²SCAN+rVV10 of a compound with moments on an open d shell can be several times too narrow.", "With spin–orbit coupling a gap in r²SCAN+rVV10 is usually too narrow, so it needn't be nearer the real one than the gap without.", "The magnetic orders were compared without spin–orbit coupling, which is strong on Ir, and can change which is lowest.", "r²SCAN+rVV10 can choose the wrong magnetic order, or give one to a crystal that really has none."], "structure": {"cell": {"a": 6.274, "b": 10.861, "c": 5.925, "beta": 110.98}, "sites": [["Ag", "2a", 0, 0, 0], ["Ir", "2a", 0, 0.3326, 0], ["Cl", "4c", 0.2328, 0.1819, 0.2438], ["Cl", "4c", 0.2253, 0.3308, 0.7645], ["Cl", "4c", 0.229, 0.4848, 0.2421]], "relaxed_in": "r²SCAN+rVV10", "starting_structure": "a guess, made by putting other elements into another crystal's structure, and relaxing or resizing it with learned potentials"}, "values": {"filled_shells": {"Ag 4d": {"electrons_per_atom": 9.6, "centre_eV": -3.18, "lower_mark_eV": -4.7, "upper_mark_eV": -1.1}, "Ir 5d": {"electrons_per_atom": 7.1, "centre_eV": -3.11, "lower_mark_eV": -5.3, "upper_mark_eV": -0.2}, "Cl 3p": {"electrons_per_atom": 5.3, "centre_eV": -2.79, "lower_mark_eV": -5.2, "upper_mark_eV": -0.6}}, "shares_within_0.3_eV_of_the_valence_band_top_percent": {"Cl 3p": 56, "Ir 5d": 30, "Ag 4d": 13, "the rest": 1}, "shares_within_0.3_eV_of_the_conduction_band_bottom_percent": {"Cl 3p": 55, "Ir 5d": 28, "Ag 4d": 17, "the rest": 1}, "shares_of_the_highest_filled_state_percent": {"Cl 3p": 54, "Ir 5d": 38, "Ag 4d": 7, "the rest": 2}, "shares_of_the_lowest_empty_state_percent": {"Cl 3p": 53, "Ir 5d": 26, "Ag 4d": 19, "the rest": 1}}, "ground_state": {"method": "r²SCAN+rVV10", "program": "our DFT code", "energy_above_hull_meV_per_atom": 0, "magnetic_order": "antiferromagnetic"}, "run_times": {"this_property": ["Our DFT code, r²SCAN+rVV10 single point with density of states (16 atoms, 108 k-points, 605-point k-mesh for the density of states, spin-polarised): 2.1 min on 16 vCPUs (Intel Xeon)."]}}